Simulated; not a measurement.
{"formula": "LaSbSe", "space_group": "P4/nmm", "property": "plasma frequency and Fermi velocity", "method": {"name": "r²SCAN+rVV10", "program": "The DFT code and BoltzTraP2 26.3.1", "known_error": "In our tests on 28 metals, its plasma frequencies missed the measured ones by 13% in the median and were mostly too high, most of all in the magnets Fe and FeSn, at 1.7 and 2.6 times the measured."}, "caution": "Some of these results are doubtful; see the notes after them.", "values": {"plasma_frequency_eV": null, "rms_fermi_velocity_1e5_m_per_s": null, "resistivity_times_mean_free_path_1e-16_ohm_m2": null}, "structure": {"origin_choice": 2, "cell": {"a": 4.251, "c": 9.255}, "sites": [["La", "2c", 0.25, 0.25, 0.2973], ["Sb", "2a", 0.75, 0.25, 0], ["Se", "2c", 0.25, 0.25, 0.6293]], "relaxed_in": "r²SCAN+rVV10", "starting_structure": "a guess, made by putting other elements into another crystal's structure, and relaxing or resizing it with learned potentials"}, "ground_state": {"method": "r²SCAN+rVV10", "program": "dft", "energy_above_hull_meV_per_atom": 0, "magnetic_order": "none"}, "notes_on_the_results": {"notes": ["The sums over the Fermi surface are at 300 K, without spin–orbit coupling. The plasma frequency is Drude's, unscreened. All electrons are taken to have one mean free path λ, which isn't calculated. Correlations that make electrons heavier are left out. The figures below failed a check, so they are only a guide, and aren't given as values.", "The plasma frequency is 4.76 eV in the ab plane and 0.34 along c, with a root mean square of 3.89. The root-mean-square velocity is 11.9 × 10⁵ m/s. On their own k-mesh, these sums have 0.11 states per eV and atom at the Fermi level.", "The resistivity times λ is 29.0 × 10⁻¹⁶ Ω m² in the ab plane and 2700 along c, with a harmonic mean of 43.3. A product of over 999 isn't given as a value, since it is only rough, and the k-mesh's noise can make it far too low.", "These figures aren't settled: between the two densest k-meshes that were used, the lowest, the middle and the highest plasma frequency differ by 0.12, 0.31 and 0.31 eV, and their root mean square by 6%.", "These figures fail our check of the slopes at some points, where the interpolated ones are about 13% too shallow."]}, "run_times": {"this_property": ["r²SCAN+rVV10 single point with band energies, 2 runs (6 atoms, 128 k-points): 10 s (bands at 56 k-points) and 17 s (bands at 126 k-points) on 4 vCPUs (AMD EPYC).", "r²SCAN+rVV10 single point with band energies, 17 runs (6 atoms, 128 k-points): from 10 s (bands at 288 k-points) to 50 s (bands at 1,928 k-points) on 16 vCPUs, summing to 7.9 min.", "BoltzTraP2, band interpolation and Boltzmann transport, 5 runs (6 atoms): from 4 s (3 bands, 56 irreducible k-points) to 24 s (3 bands, 1,928 irreducible k-points) on 4 vCPUs (AMD EPYC), summing to 47 s.", "BoltzTraP2, band interpolation and Boltzmann transport, 2 runs (6 atoms, 3 bands): 2.3 min (5,216 irreducible k-points) and 16 min (14,336 irreducible k-points) on 32 vCPUs.", "Together these used 12 vCPU-hours."]}}